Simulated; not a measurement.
{"material": "Pnma NdGaO₃(100) on Pnma GdScO₃(100)", "family": "junctions of semiconductors and insulators", "design": {"substrate": "GdScO3", "film": "NdGaO3", "fit": 1}, "method": "One abrupt interface between two stoichiometric slabs in vacuum, at 0 K, with the film strained to the substrate. Indices are on the axes of each space group's standard setting. Each crystal was relaxed beforehand in r²SCAN+rVV10 in VASP. The learned potential PET-MAD ranked its faces and endings, and with D3 chose the arrangement, and but for magnetic metals and some other magnets set the film's thinning and inner displacements and each slab's far face, which DFT holds as they are. r²SCAN+rVV10 in our DFT code (PAW, 480 eV, dipole correction) relaxed up to 6 Å on each side of the interface, and the same atoms of each slab alone, for up to three pairs of endings. The values are those of the pair with the highest work of separation less the cost of its two cuts, which is the potential's less what the bare slabs gain in DFT. Band edges are those of the unstrained bulk crystals in HSE06, plus any spin–orbit shift from r²SCAN in VASP, lined up by the atoms' potentials in each slab's middle, and followed to the interface along any field there.", "check_against_measurements": {"summary": "The valence offsets were compared with published measurements on 103 pairs, whatever face was measured, and the conduction offsets on 40, many of them derived from measured gaps. They were 0.91 and 0.93 eV off (root mean square). Half of the valence offsets were within 0.38 eV, but 19 missed by over 1 eV, and the worst by 3.9 eV. Sorted afterwards, those with a face that is said to be made neutral by a partly filled plane, or with a warning of a field, did no better than predicting no change, and those with a gap of over 6 eV were about 1.2 eV off. The work and the dipole are unchecked. About a fifth of the library was added after this comparison: most of its magnets, ordered alloys and semimetals, every crystal of over 24 atoms, and those with Pr, Nd or a noble gas.", "properties": {"valence offset": {"bar": "missed, with a mean error in a change of 0.92 eV, against a bar of 0.35 and 1.76 for predicting no change", "least_change_taken_as_resolved": "0.95 eV"}, "conduction offset": {"bar": "missed, with a mean error in a change of 0.70 eV, against a bar of 0.35 and 1.42 for predicting no change", "least_change_taken_as_resolved": "0.95 eV"}}}, "known_limit": "Where our DFT code holds a lanthanide's 4f shell in the core, it uses pslibrary's PAW files with an added f projector. That projector was set by agreement with VASP, so a repeat in VASP isn't wholly independent.", "warnings": ["The 4f electrons of Nd and Gd are held in the core, as for a trivalent atom, by pslibrary's PAW files with an added f projector that was set by agreement with VASP.", "In real NdGaO₃, 4f levels can lie inside this gap, which may then be narrower by half an eV or more, and neither code has them.", "Nothing tests how far the two crystals would react in time, or whether this interface could be grown. Other faces, endings or oxygen contents can give very different values."], "substrate": {"formula": "GdScO3", "space_group": "Pnma", "lattice_lengths_A": [5.74, 7.91, 5.451], "face": "(100)", "cells_in_the_ending": 1, "outer_planes_before_relaxing": "O₂, GdO at 0.8 Å, Sc₂O at 1.2 Å, Gd at 1.5 Å", "on_the_relaxed_bare_face": "each element's outermost atom lies at a depth of 0.0 Å for O, 0.7 Å for Gd and 0.9 Å for Sc", "hse06_gap_eV": 6.28, "r2scan_rvv10_gap_without_spin_orbit_coupling_eV": 5.03, "spin_orbit_coupling_included": true, "bare_ionisation_energy_eV": 7.05, "bare_electron_affinity_eV": 0.76}, "film": {"formula": "NdGaO3", "space_group": "Pnma", "lattice_lengths_A": [5.503, 7.708, 5.423], "face": "(100)", "cells_in_the_ending": 1, "outer_planes_before_relaxing": "O₂, NdGa₂O at 1.1 Å, NdO at 1.3 Å, O₂ at 2.3 Å", "on_the_relaxed_bare_face": "each element's outermost atom lies at a depth of 0.0 Å for O, 0.8 Å for Nd and 1.0 Å for Ga", "note": "The lattice lengths are the unstrained crystal's, and the bare levels the strained film's.", "hse06_gap_eV": 5.67, "r2scan_rvv10_gap_without_spin_orbit_coupling_eV": 4.63, "spin_orbit_coupling_included": true, "bare_ionisation_energy_eV": 7.71, "bare_electron_affinity_eV": 2.04}, "fit": "1 cell of NdGaO₃(100) on 1 of GdScO₃(100), with [001] along [001], in 43.1 Å² and 140 atoms; the film is strained by +2.6% and +0.5% in the plane and −1.9% along its normal", "values": {"valence_offset_eV": -0.15, "conduction_offset_eV": -0.76, "work_of_separation_J_per_m2": 3.25, "shortest_distance_across_A": 1.98, "interface_dipole_eV": 0.51, "alignment": "staggered (type II), with the lower conduction edge in NdGaO₃ and the higher valence edge in GdScO₃"}, "standard_errors": {}, "definitions": {"valence_offset_eV": "The film's valence edge less the substrate's.", "conduction_offset_eV": "The film's conduction edge less the substrate's.", "work_of_separation_J_per_m2": "The energy to part the interface into two relaxed slabs, with the film still strained.", "shortest_distance_across_A": "The shortest distance between an atom of the substrate and one of the film.", "interface_dipole_eV": "How far joining raises the film's levels against the substrate's, from where a common vacuum level puts them."}, "search": ["the learned potential PET-MAD, with D3's dispersion, relaxed 32 placings of 2 pairs of endings, and has a work of separation of 3.13 J/m² for this one", "GdScO₃ ends, before relaxing and in one cell of its face, in O₂, GdO at 0.8 Å, Sc₂O at 1.2 Å, Gd at 1.5 Å", "NdGaO₃ ends, before relaxing and in one cell of its face, in O₂, NdGa₂O at 1.1 Å, NdO at 1.3 Å, O₂ at 2.3 Å", "the potential has no spin, and was given Y in place of Gd and La in place of Nd"], "other_endings": ["in the same DFT with NdGaO₃ ending in O, O at 0.4 Å, NdGa₂O at 1.5 Å, NdO at 1.8 Å (the cut goes through a plane of O₂, and leaves it partly filled, with O), which ranks 0.12 J/m² behind: valence offset −0.11 eV, conduction offset −0.71 eV, dipole +0.50 eV and work of separation 3.25 J/m², with a bare ionisation energy of 7.65 eV for NdGaO₃ and Ga–O nearest across (its joined cell's furthest atom, of O, moved 2.88 Å; less sure, for a rearranged joined cell and a rearranged bare slab)"], "bonding": "shortest distance across 1.98 Å (Ga–O, the film's atom first); contacts within 1.17 times their covalent radii and 0.7 Å of both atoms' shortest: Ga–O 4.6 per nm² at 1.98 Å, O–Sc 4.6 per nm² at 2.08 Å, O–Gd 7.0 per nm² at 2.38–2.49 Å, Nd–O 7.0 per nm² at 2.44–2.67 Å", "structure": {"cell_A": [[5.451, 0.0, 0.0], [0.0, 7.91, 0.0], [0.0, 0.0, 51.2]], "symbols": "O O Gd O Sc Sc O Gd O O O O Gd O Sc Sc O Gd O O O O Gd O Sc Sc O Gd O O O O Gd O Sc Sc O Gd O O O O Gd O Sc Sc O Gd O O O O Gd O Sc Sc O Gd O O O O Gd O Sc Sc O Gd O O O O Nd O Ga Ga O Nd O O O O Nd O Ga Ga O Nd O O O O Nd O Ga Ga O Nd O O O O Nd O Ga Ga O Nd O O O O Nd O Ga Ga O Nd O O O O Nd O Ga Ga O Nd O O O O Nd O Ga Ga O Nd O O", "substrate_atoms": 70, "positions_from_the_learned_potential_A": [[3.46, 3.82, 6.6], [3.46, 0.14, 6.6], [2.82, 5.93, 7.28], [0.58, 1.98, 7.05], [5.28, 0.12, 7.45], [5.28, 3.84, 7.45], [4.93, 5.93, 7.62], [2.66, 1.98, 7.59], [1.58, 4.5, 8.54], [1.58, 7.36, 8.54], [4.43, 3.44, 9.2], [4.43, 0.51, 9.2], [0.15, 5.93, 9.87], [2.0, 1.98, 9.87], [2.69, 0.02, 10.22], [2.69, 3.94, 10.22], [3.4, 5.93, 10.46], [5.34, 1.98, 10.61], [1.07, 4.5, 11.38], [1.07, 7.37, 11.38], [3.77, 3.44, 11.97], [3.77, 0.51, 11.97], [2.63, 5.93, 12.72], [0.68, 1.98, 12.78], [0.0, 0.0, 13.08], [0.0, 3.95, 13.08], [4.77, 5.93, 13.38], [2.83, 1.98, 13.44], [1.68, 4.47, 14.19], [1.68, 7.4, 14.19], [4.41, 3.44, 14.84], [4.41, 0.51, 14.84], [0.1, 5.93, 15.59], [2.05, 1.98, 15.65], [2.73, 0.0, 15.95], [2.73, 3.95, 15.95], [3.41, 5.93, 16.25], [5.35, 1.98, 16.31], [1.04, 4.47, 17.06], [1.04, 7.4, 17.06], [3.77, 3.44, 17.71], [3.77, 0.51, 17.71], [2.63, 5.93, 18.46], [0.68, 1.98, 18.52], [0.0, 0.0, 18.82], [0.0, 3.95, 18.82], [4.77, 5.93, 19.12], [2.83, 1.98, 19.18], [1.68, 4.47, 19.93], [1.68, 7.4, 19.93], [4.41, 3.42, 20.55], [4.4, 0.54, 20.55], [0.11, 5.93, 21.31], [2.02, 1.98, 21.35], [2.73, 7.91, 21.66], [2.73, 3.96, 21.66], [3.44, 5.93, 22.01], [5.34, 1.98, 22.0], [1.07, 4.5, 22.77], [1.07, 7.36, 22.77], [3.79, 3.39, 23.36], [3.79, 0.56, 23.36], [2.64, 5.93, 24.2], [0.68, 1.98, 24.24], [5.45, 7.89, 24.46], [5.45, 3.97, 24.46], [4.79, 5.93, 24.76], [2.84, 1.98, 24.85], [1.7, 4.37, 25.62], [1.7, 7.49, 25.62], [1.04, 4.05, 44.6], [1.03, 7.81, 44.6], [0.15, 1.98, 43.81], [3.1, 5.93, 43.67], [2.59, 7.82, 43.54], [2.59, 4.04, 43.54], [2.53, 1.97, 43.56], [0.06, 5.93, 43.54], [4.27, 3.73, 42.57], [4.27, 0.22, 42.57], [1.58, 4.21, 41.93], [1.58, 7.65, 41.93], [2.8, 1.97, 41.1], [5.11, 5.93, 40.92], [5.43, 7.89, 40.9], [5.43, 3.97, 40.9], [0.29, 1.98, 40.93], [2.71, 5.93, 40.69], [3.87, 3.68, 39.75], [3.87, 0.27, 39.75], [1.12, 4.17, 39.24], [1.12, 7.69, 39.24], [5.42, 1.98, 38.35], [3.09, 5.93, 38.23], [2.73, 7.91, 38.15], [2.73, 3.95, 38.15], [2.37, 1.98, 38.07], [0.04, 5.93, 37.95], [4.34, 3.74, 37.06], [4.35, 0.21, 37.06], [1.62, 4.16, 36.54], [1.62, 7.7, 36.55], [2.77, 1.98, 35.65], [5.1, 5.93, 35.53], [0.01, 7.91, 35.45], [0.01, 3.95, 35.45], [0.36, 1.98, 35.37], [2.69, 5.93, 35.25], [3.84, 3.74, 34.36], [3.84, 0.21, 34.36], [1.12, 4.17, 33.85], [1.12, 7.69, 33.85], [5.42, 1.98, 32.95], [3.09, 5.93, 32.83], [2.73, 7.91, 32.75], [2.73, 3.95, 32.75], [2.37, 1.98, 32.67], [0.04, 5.93, 32.55], [4.34, 3.74, 31.66], [4.35, 0.21, 31.66], [1.61, 4.22, 31.16], [1.61, 7.64, 31.16], [2.77, 1.98, 30.19], [5.17, 5.93, 30.03], [0.03, 7.91, 30.04], [0.03, 3.95, 30.04], [0.35, 1.98, 30.04], [2.73, 5.93, 29.85], [3.92, 3.66, 28.87], [3.93, 0.29, 28.87], [1.21, 4.19, 28.43], [1.21, 7.67, 28.43], [5.43, 1.98, 27.54], [3.16, 5.93, 27.44], [2.77, 7.89, 27.23], [2.77, 3.98, 27.23], [2.34, 1.98, 27.16], [0.08, 5.93, 27.15], [4.3, 3.52, 26.13], [4.3, 0.43, 26.13]], "relaxed_positions_A": [[3.46, 3.82, 6.6], [3.46, 0.14, 6.6], [2.82, 5.93, 7.28], [0.58, 1.98, 7.05], [5.28, 0.12, 7.45], [5.28, 3.84, 7.45], [4.93, 5.93, 7.62], [2.66, 1.98, 7.59], [1.58, 4.5, 8.54], [1.58, 7.36, 8.54], [4.43, 3.44, 9.2], [4.43, 0.51, 9.2], [0.15, 5.93, 9.87], [2.0, 1.98, 9.87], [2.69, 0.02, 10.22], [2.69, 3.94, 10.22], [3.4, 5.93, 10.46], [5.34, 1.98, 10.61], [1.07, 4.5, 11.38], [1.07, 7.37, 11.38], [3.77, 3.44, 11.97], [3.77, 0.51, 11.97], [2.63, 5.93, 12.72], [0.68, 1.98, 12.78], [0.0, 0.0, 13.08], [0.0, 3.95, 13.08], [4.77, 5.93, 13.38], [2.83, 1.98, 13.44], [1.68, 4.47, 14.19], [1.68, 7.4, 14.19], [4.41, 3.44, 14.84], [4.41, 0.51, 14.84], [0.1, 5.93, 15.59], [2.05, 1.98, 15.65], [2.73, 0.0, 15.95], [2.73, 3.95, 15.95], [3.41, 5.93, 16.25], [5.35, 1.98, 16.31], [1.04, 4.47, 17.06], [1.04, 7.4, 17.06], [3.77, 3.44, 17.71], [3.77, 0.51, 17.71], [2.63, 5.93, 18.46], [0.68, 1.98, 18.52], [0.0, 0.0, 18.82], [0.0, 3.95, 18.82], [4.77, 5.93, 19.12], [2.83, 1.98, 19.18], [1.68, 4.47, 19.93], [1.68, 7.4, 19.93], [4.41, 3.44, 20.56], [4.41, 0.51, 20.56], [0.11, 5.93, 21.33], [2.05, 1.98, 21.4], [2.74, 7.91, 21.68], [2.74, 3.96, 21.68], [3.41, 5.93, 22.01], [5.34, 1.98, 22.04], [1.07, 4.47, 22.8], [1.07, 7.39, 22.8], [3.8, 3.42, 23.39], [3.8, 0.53, 23.39], [2.65, 5.93, 24.23], [0.65, 1.98, 24.31], [5.45, 7.9, 24.51], [5.45, 3.96, 24.51], [4.83, 5.93, 24.79], [2.83, 1.98, 24.91], [1.7, 4.37, 25.67], [1.7, 7.49, 25.67], [1.04, 4.05, 44.57], [1.04, 7.81, 44.57], [0.15, 1.98, 43.78], [3.1, 5.93, 43.65], [2.59, 7.82, 43.51], [2.59, 4.04, 43.51], [2.54, 1.97, 43.53], [0.07, 5.93, 43.51], [4.27, 3.73, 42.55], [4.27, 0.22, 42.54], [1.58, 4.21, 41.9], [1.58, 7.65, 41.9], [2.8, 1.98, 41.07], [5.12, 5.93, 40.89], [5.43, 7.89, 40.87], [5.43, 3.97, 40.87], [0.29, 1.98, 40.9], [2.71, 5.93, 40.66], [3.88, 3.68, 39.72], [3.87, 0.27, 39.72], [1.12, 4.17, 39.21], [1.12, 7.7, 39.22], [5.42, 1.98, 38.32], [3.09, 5.93, 38.2], [2.73, 7.91, 38.12], [2.73, 3.95, 38.12], [2.38, 1.98, 38.04], [0.04, 5.93, 37.92], [4.35, 3.74, 37.03], [4.35, 0.21, 37.03], [1.62, 4.16, 36.52], [1.62, 7.7, 36.52], [2.77, 1.98, 35.62], [5.1, 5.93, 35.51], [0.01, 7.91, 35.42], [0.01, 3.95, 35.42], [0.37, 1.98, 35.34], [2.7, 5.93, 35.22], [3.85, 3.74, 34.33], [3.84, 0.21, 34.33], [1.12, 4.17, 33.82], [1.12, 7.7, 33.82], [5.42, 1.98, 32.92], [3.09, 5.93, 32.81], [2.73, 7.91, 32.72], [2.73, 3.95, 32.72], [2.38, 1.98, 32.64], [0.04, 5.93, 32.53], [4.35, 3.74, 31.63], [4.35, 0.21, 31.63], [1.61, 4.27, 31.14], [1.61, 7.59, 31.14], [2.78, 1.98, 30.23], [5.08, 5.93, 30.07], [0.02, 7.89, 30.03], [0.02, 3.97, 30.03], [0.42, 1.98, 30.03], [2.72, 5.93, 29.84], [3.9, 3.6, 28.9], [3.9, 0.35, 28.9], [1.18, 4.26, 28.43], [1.18, 7.6, 28.43], [5.4, 1.98, 27.61], [3.22, 5.93, 27.49], [2.77, 7.89, 27.29], [2.77, 3.97, 27.29], [2.27, 1.98, 27.22], [0.09, 5.93, 27.13], [4.31, 3.51, 26.19], [4.31, 0.44, 26.19]], "largest_force_eV_per_A": 0.031}, "notes_on_the_results": {"warnings": ["In the slab of NdGaO₃, the elements' potentials have shifted from the bulk's by amounts that differ by 0.37 eV, and their mean places its edges."]}, "run_times": ["structure search with the learned potential PET-MAD and D3 (140 atoms): 520 s on 16 vCPUs (AMD EPYC).", "r²SCAN+rVV10 potentials and edges of a bulk crystal in our DFT code (20 atoms): 10 s on 16 vCPUs (AMD EPYC).", "HSE06 band edges of a bulk crystal in our DFT code, 2 runs (20 atoms): 39 to 62 s each on 60 vCPUs (AMD EPYC, Intel Xeon).", "r²SCAN+rVV10 potentials and edges of a bulk crystal in our DFT code (20 atoms): 6 s on 16 vCPUs (AMD EPYC).", "r²SCAN+rVV10 relaxation of a slab in our DFT code, 3 runs (70 to 140 atoms): 115 to 976 s each on 16 vCPUs (AMD EPYC, Intel Xeon).", "r²SCAN+rVV10 single point of a slab in our DFT code, 3 runs (70 to 140 atoms): 70 to 1,071 s each on 16 vCPUs (AMD EPYC, Intel Xeon).", "r²SCAN+rVV10 relaxation of a slab in our DFT code, 2 runs (70 atoms): 116 to 146 s each on 16 vCPUs (Intel Xeon).", "r²SCAN+rVV10 single point of a slab in our DFT code, 2 runs (70 atoms): 55 to 64 s each on 16 vCPUs (Intel Xeon)."]}